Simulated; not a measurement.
{"reaction": "NbH3Cl2 + SiH4 → NbH4Cl + SiH3Cl", "what": "Exchange of ligands in the gas: Cl on Nb changes places with H on the Si of SiH4.", "about": "One reaction of two uncharged molecules in the gas. The first is a precursor for atomic layer or chemical vapour deposition, a fragment of one or the product of its earlier exchanges, and the other a co-reactant, etchant, by-product or radical that it may meet. Such reactions run where doses overlap, and are only analogues of those on a surface. The reaction was listed by rule, so the same pair may react faster in another way, and its molecules may never have been made. Each is taken as a monomer, though some, such as BH3 and many of Al's, dimerise. Formulas show which atoms are joined, and no multiple bonds.", "method": {"program": "PySCF 2.15.1, in Gaussian basis sets with density fitting. Elements beyond Kr have scalar-relativistic core potentials, and lighter ones no relativity.", "search": "The learned potential OrbMol-v2 searched each molecule's shapes, conformers and spins. It sought the path from random guesses with the bonds half made, and by drawing the free molecules together, and followed each saddle down on both sides. Isomers of one complex are taken to interconvert freely.", "structures": "The lowest few forms of each molecule and the lowest path's saddles were relaxed in ωB97X-D3(BJ), in def2-TZVP with def2-SVP on C and H. So were that path's intermediates, and the reactants' complex and the deepest one where the potential binds them by over 34 kJ/mol, in one whole spin. That functional also gave the harmonic vibrations (by finite differences), the dipoles, the Mayer bond orders and the Hirshfeld charges, whose free atoms are spherical, spin-restricted Hartree–Fock ones.", "energies": "Single points on those structures in def2-TZVPD, with no counterpoise correction. ωB97M-V is the main method, and each molecule has the spin that is lowest in it. Open shells are unrestricted, and so is a singlet saddle, pair's complex or molecule with a partly filled d shell, where ωB97X-D3(BJ) finds that lower. Those states were tested for stability only in that functional, from which the others start. The d⁰ molecules of Cr, Ru and Os were tested too, unless a doubt says otherwise, but are taken as open shells only where all four functionals prefer that by 8 kJ/mol or more, since exact exchange favours it. Other singlet molecules are restricted and untested. r²SCAN has no exact exchange, and usually puts barriers too low. Spin–orbit coupling is left out, but for the levels of free O, OH and halogen atoms, which are from separate first-order PBE0 runs in our DFT code.", "CCSD(T)": "On restricted Hartree–Fock orbitals with a frozen core, in def2-TZVPP, plus MP2's change on going to def2-QZVPP. It isn't extrapolated to a complete basis. Transition metals' outer s and p shells, and the d shells of Ga to Br and In to I, are correlated in these valence bases with no counterpoise correction, which overbinds their saddles and complexes (by up to 26 kJ/mol, or 39%, in a few tests in MP2).", "thermal_terms": "Ideal gases at 1 bar, of rigid rotors with unscaled harmonic vibrations, each in one conformer. The entropy of modes under about 100 cm⁻¹ is damped by Grimme's formula. All the methods share these terms.", "rates": "Transition-state theory from the free reactants over each saddle, with Eckart's tunnelling. That is in series with their meeting, as hard spheres 5 Å across, and with the products' parting, by detailed balance with such a meeting (or for a single product, with its falling apart at kT/h). They're forward rates, in the limit of high pressure, with any complex in a steady state. An error of 10 kJ/mol changes one eightfold at 300 °C. The shared entropies' error can be tenfold too, and isn't in the spread."}, "known_errors": ["Against measurements on small molecules, ωB97M-V missed three of our five marks. Its reaction enthalpies are off by 7 kJ/mol on average (8%) in 27 cases with no transition metal, which passed, and by 20 (24%) in 14 with one, which missed. Its 16 rates of abstraction are off threefold on average, which passed. Its 12 other rates are off twentyfold, and their changes between like cases by 106%, which missed. The worst are its only two of transition metals: Ti(NMe2)4 with NH3 is ten million times too slow, for no known reason, and Fe(CO)4 with H2, which changes spin, 20,000 times too fast. Its 20 activation energies are off by 7 kJ/mol (42%), which missed. In that order CCSD(T), which lacks that Ti case, is off by 6%, 16%, elevenfold, eightfold and 21%. Four more cases have no calculated rate. Nearly all the rates are of silanes and germanes, and none is of Mo, W, Ru, Rh or Ir, nor of an exchange between centres, a silylation, an addition to an oxo or a transfer of O.", "In 47 random cases with a rate, most of them small, a separate search from other random starts gave one over ten times higher in 1 (2%), by 300,000 times, and over ten times lower in 2.", "DFT refines only the potential's lowest saddle for a stage, unless that fails. "], "molecules": {"NbH3Cl2": {"spin": "singlet", "reacting_bonds": ["Nb–Cl 2.26 Å, order 1.11"], "charges_e": ["Nb +0.62"], "dipole_D": 0.76, "symmetry_number": 2}, "SiH4": {"spin": "singlet", "reacting_bonds": ["Si–H 1.48 Å, order 0.96"], "charges_e": ["Si +0.29"], "dipole_D": 0.0, "symmetry_number": 12}, "NbH4Cl": {"spin": "singlet", "reacting_bonds": ["Nb–H 1.78 Å, order 0.96"], "charges_e": ["Nb +0.66"], "dipole_D": 0.9, "symmetry_number": 1}, "SiH3Cl": {"spin": "singlet", "reacting_bonds": ["Si–Cl 2.05 Å, order 1.13"], "charges_e": ["Si +0.34"], "dipole_D": 1.34, "symmetry_number": 3}}, "reaction_enthalpy_at_298_K_kJ_mol": {"ωB97M-V": 120.5, "PW6B95-D3(BJ)": 126.1, "PBE0-D3(BJ)": 125.6, "r²SCAN-D4": 131.1, "CCSD(T)": 132.6, "range": "12.1 kJ/mol, 10% of their mean size", "signs": "agree"}, "of_which_zero_point_kJ_mol": -2.6, "reaction_entropy_at_298_K_J_mol_K": 22.5, "ωB97M-V_reaction_free_energy_at_1_bar_kJ_mol": {"100 °C": 111.9, "200 °C": 109.3, "300 °C": 106.7, "400 °C": 104.0}, "paths": [{"whole_spin": "singlet", "tries": 192, "path": "The lowest found. A lower one may exist.", "stages": [{"saddle_between": "the reactants' complex and the products' complex, by descents in DFT", "imaginary_mode_cm-1": "286i", "enthalpy_over_the_free_reactants_at_298_K_kJ_mol": {"ωB97M-V": 71.7, "PW6B95-D3(BJ)": 58.2, "PBE0-D3(BJ)": 57.2, "r²SCAN-D4": 67.0, "CCSD(T)": 69.6, "range": "14.5 kJ/mol, 22% of their mean size", "signs": "agree"}, "of_which_zero_point_kJ_mol": 14.6, "entropy_at_298_K_J_mol_K": -159.0, "parting": ["Nb–Cl 2.51 Å, order 0.56", "Si–H 1.63 Å, order 0.53"], "forming": ["Nb–H 1.87 Å, order 0.41", "Si–Cl 2.39 Å, order 0.61"], "other_bonds_between_the_two": ["Nb–Si 2.65 Å, order 0.44", "Nb–H 2.08 Å, order 0.21"], "charge_on_the_first_reactants_atoms_e": -0.1, "structure_Å": "Nb 0.00 0.00 0.00; Cl -2.00 1.01 -1.15; Cl -0.59 -1.99 0.93; H 1.64 -0.18 -0.51; H -0.40 1.32 1.01; H 1.21 0.58 1.06; Si 0.12 1.64 -2.08; H -0.58 2.90 -2.40; H 1.12 1.48 -3.16; H 0.74 1.83 -0.68; H 0.23 0.03 -1.85"}], "lowest_complexes_found": [{"what": "the products' complex", "enthalpy_over_the_free_reactants_at_298_K_kJ_mol": {"ωB97M-V": 50.0, "PW6B95-D3(BJ)": 40.5, "PBE0-D3(BJ)": 27.8, "r²SCAN-D4": 37.7, "range": "22.2 kJ/mol, 57% of their mean size", "signs": "agree"}, "entropy_at_298_K_J_mol_K": -138.0, "parting": ["Nb–Cl 4.25 Å, order 0.04", "Si–H 3.35 Å, order 0.00"], "forming": ["Nb–H 1.73 Å, order 0.93", "Si–Cl 2.08 Å, order 1.12"], "other_bonds_between_the_two": ["Nb–Si 2.65 Å, order 0.56", "Nb–H 1.86 Å, order 0.43", "H–Si 1.84 Å, order 0.32"], "charge_on_the_first_reactants_atoms_e": -0.04}]}], "rates": {"°C": [100, 200, 300, 400], "log10_rate_constant_cm3_per_molecule_and_s": {"ωB97M-V": [-25.3, -22.6, -21.0, -20.0], "PW6B95-D3(BJ)": [-25.9, -22.2, -20.0, -19.0], "PBE0-D3(BJ)": [-25.9, -22.1, -20.0, -18.9], "r²SCAN-D4": [-26.6, -22.8, -20.7, -19.6], "CCSD(T)": [-26.8, -22.9, -20.9, -19.8], "range": [1.5, 0.8, 1.0, 1.1]}, "ωB97M-V_log10_chance_per_collision": [-15.9, -13.2, -11.8, -10.7], "ωB97M-V_limited_at_300_°C_by": "a saddle", "ωB97M-V_tunnelling_factor_at_the_highest_saddle": [1.0, 1.0, 1.0, 1.0]}, "run_times": ["search over shapes, conformers and spins, with the learned potential OrbMol-v2, 4 runs (5 to 6 atoms): 12 to 40 s each on 4 vCPUs (AMD EPYC, Intel Xeon).", "ωB97X-D3(BJ) relaxations and vibrations, and single points in four functionals, in PySCF, 4 runs (5 to 6 atoms): 24 to 125 s each on 4 vCPUs (AMD EPYC).", "search for forms with the ligands in other places, with the learned potential OrbMol-v2, 2 runs (6 atoms): 18 to 25 s each on 4 vCPUs (AMD EPYC).", "ωB97X-D3(BJ) relaxations and vibrations, and single points in four functionals, in PySCF, 2 runs (6 atoms): 107 to 110 s each on 8 vCPUs (AMD EPYC).", "search for a reaction's path, with the learned potential OrbMol-v2, 2 runs (11 atoms): 199 to 348 s each on 16 vCPUs (AMD EPYC).", "ωB97X-D3(BJ) saddle search and vibrations, and single points in four functionals, in PySCF (11 atoms): 739 s on 8 vCPUs (AMD EPYC).", "ωB97X-D3(BJ) relaxation of a complex, its vibrations, and single points in four functionals, in PySCF (11 atoms): 609 s on 8 vCPUs (AMD EPYC).", "CCSD(T) in a triple-zeta basis, and MP2 in that and a quadruple-zeta one, in PySCF, 2 runs (6 to 11 atoms): 133 to 983 s each on 8 vCPUs (AMD EPYC).", "CCSD(T) in a triple-zeta basis, and MP2 in that and a quadruple-zeta one, in PySCF, 3 runs (5 to 6 atoms): 24 to 100 s each on 4 vCPUs (AMD EPYC)."]}